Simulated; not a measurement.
{"material": "amorphous Ge₂₁As₁₃Se₆₆", "family": "chalcogenide glasses", "design": {"Ge": 21, "As": 13, "Sb": 0, "Si": 0, "Ga": 0, "chalcogens": {"Se": 100}}, "nominal_atomic_percent": {"Ge": 21, "As": 13, "Se": 66.0}, "method": "One small cell of this glass, which a learned potential quenched from the melt. r²SCAN-D3 in the DFT code relaxed the atoms without spin, in a cell whose volume the potential had set, and HSE06 was run on the result. A gap lies between a cell's highest filled and lowest empty levels at Γ. The gap without tail states leaves about four orbitals per hundred atoms out of each band. The formation energy is from the elements' crystals, with no correction. The quench is many orders of magnitude faster than any real melt's, and the glass has no hydrogen or pores, so a deposited film may be denser or lighter. This composition may crystallise or unmix when it is really melted. In tests r²SCAN-D3 lowered the potential's resting cells by 20 to 75 meV/atom, so the potential's structures are approximate.", "check_against_measurements": "None of these values has been checked against measurements.", "atoms_in_the_cell": {"As": 10, "Ge": 17, "Se": 52}, "shows_crystalline_order": false, "formation_energy_ev_per_atom": -0.112, "r2scan_gap_ev": 0.886, "r2scan_gap_without_tail_states_ev": 1.682, "hse06_gap_ev": 1.364, "hse06_gap_without_tail_states_ev": 2.243, "relaxation": {"converged": true, "steps": 15, "energy_change_ev": -2.153, "largest_force_left_ev_per_angstrom": 0.055}, "structure_from_the_learned_potential": {"cubic_cell_side_angstrom": 13.619, "positions_angstrom": {"As": [[3.75, 5.729, 10.594], [12.379, 9.866, 13.533], [0.081, 1.79, 11.184], [9.117, 10.34, 5.088], [2.066, 7.32, 11.703], [5.756, 12.076, 0.972], [2.986, 11.978, 4.971], [2.871, 11.251, 2.534], [1.353, 7.115, 7.064], [10.933, 2.812, 4.638]], "Ge": [[7.9, 8.698, 9.029], [12.441, 7.434, 13.036], [7.742, 4.603, 5.558], [10.762, 8.294, 2.465], [6.321, 5.573, 2.933], [2.444, 4.005, 9.361], [10.01, 6.653, 10.109], [6.258, 1.999, 7.675], [7.237, 12.208, 7.531], [4.332, 9.936, 7.877], [4.709, 6.253, 0.335], [0.026, 0.452, 4.651], [2.863, 1.853, 6.394], [9.111, 12.132, 2.44], [12.673, 6.151, 4.958], [10.064, 12.092, 10.664], [3.206, 1.74, 9.733]], "Se": [[0.596, 11.858, 5.329], [8.647, 9.702, 2.629], [8.986, 10.951, 8.659], [3.873, 8.275, 13.005], [0.216, 4.006, 10.139], [10.669, 7.374, 4.644], [12.893, 5.872, 7.304], [5.068, 10.285, 2.457], [7.163, 13.5, 2.356], [0.62, 9.253, 7.982], [5.061, 1.178, 5.815], [8.966, 11.435, 12.646], [10.596, 6.655, 0.714], [4.166, 4.416, 12.52], [0.175, 12.138, 11.327], [9.498, 7.365, 7.882], [9.91, 4.276, 10.014], [9.223, 3.827, 12.215], [3.52, 9.724, 5.651], [7.095, 3.413, 3.601], [5.187, 11.995, 8.696], [2.454, 9.693, 9.383], [1.029, 7.413, 4.666], [12.105, 10.939, 10.235], [7.049, 6.336, 0.801], [3.977, 5.794, 2.562], [1.987, 1.672, 4.189], [6.49, 4.353, 7.577], [3.66, 13.211, 1.38], [12.301, 1.618, 6.242], [2.639, 4.161, 6.978], [8.263, 0.743, 7.436], [12.722, 9.608, 2.265], [6.897, 11.199, 5.419], [0.866, 6.298, 13.552], [8.294, 7.854, 11.242], [7.171, 6.803, 4.763], [0.974, 10.574, 12.924], [10.394, 0.826, 10.569], [5.749, 8.049, 8.2], [5.563, 1.541, 9.921], [9.98, 4.247, 6.336], [8.628, 1.581, 11.941], [10.429, 12.591, 0.515], [2.328, 1.271, 11.887], [2.031, 0.434, 8.098], [12.417, 0.253, 2.592], [12.24, 7.269, 10.667], [12.858, 2.487, 13.355], [0.418, 0.908, 1.017], [12.642, 4.206, 3.589], [10.278, 12.378, 4.475]]}}, "structure_relaxed_by_dft": {"cubic_cell_side_angstrom": 13.619, "positions_angstrom": {"As": [[3.813, 5.689, 10.745], [12.289, 9.998, 13.352], [0.356, 2.055, 11.756], [9.243, 10.336, 5.107], [2.029, 7.262, 11.576], [5.749, 11.44, 0.885], [2.996, 11.806, 4.799], [2.831, 10.774, 2.492], [1.174, 7.223, 7.088], [11.053, 2.763, 4.492]], "Ge": [[7.641, 8.534, 8.939], [12.355, 7.6, 12.807], [7.843, 4.549, 5.532], [10.942, 8.325, 2.4], [6.319, 5.586, 2.99], [2.508, 4.019, 9.442], [9.851, 6.651, 9.973], [6.356, 1.863, 7.595], [7.172, 11.967, 7.558], [4.169, 9.948, 7.781], [4.576, 6.203, 0.458], [0.124, 0.498, 4.616], [2.88, 1.995, 6.395], [9.072, 12.061, 2.372], [12.705, 6.104, 4.891], [9.835, 12.982, 10.639], [3.281, 1.748, 9.701]], "Se": [[0.61, 11.906, 5.314], [8.729, 9.575, 2.769], [8.483, 10.76, 9.119], [3.645, 8.187, 13.101], [0.237, 3.812, 10.088], [10.695, 7.336, 4.499], [12.745, 5.904, 7.242], [4.999, 9.713, 2.442], [6.897, 12.961, 2.361], [0.469, 9.401, 7.867], [5.049, 1.27, 5.755], [8.991, 11.568, 12.652], [10.612, 6.784, 0.638], [4.022, 4.345, 12.719], [0.052, 12.422, 11.157], [9.322, 7.318, 7.747], [9.961, 4.314, 10.039], [9.562, 4.24, 12.399], [3.459, 9.57, 5.557], [7.309, 3.463, 3.5], [4.959, 12.069, 8.387], [2.294, 9.753, 9.256], [1.009, 7.445, 4.675], [11.866, 11.772, 9.845], [6.908, 6.512, 0.889], [3.967, 5.563, 2.68], [2.087, 1.736, 4.171], [6.755, 4.176, 7.612], [3.665, 12.632, 1.18], [12.3, 1.545, 6.184], [2.762, 4.292, 7.072], [8.264, 0.466, 7.34], [12.799, 9.707, 2.104], [6.919, 10.785, 5.508], [0.623, 6.192, 13.249], [7.969, 7.572, 11.091], [7.086, 6.729, 4.923], [0.787, 10.525, 12.422], [11.022, 1.078, 11.955], [5.415, 8.001, 8.331], [5.632, 1.466, 9.819], [10.069, 4.057, 6.274], [8.932, 2.048, 12.578], [10.419, 12.622, 0.579], [2.649, 1.148, 11.85], [2.025, 0.548, 8.056], [12.541, 0.446, 2.53], [11.912, 7.728, 10.458], [0.476, 3.113, 0.332], [0.734, 0.89, 1.125], [12.745, 4.213, 3.501], [10.134, 12.498, 4.446]]}}, "run_times": ["a learned potential's quench at 0.5 K/ps in LAMMPS, 4 melts to a run, 4 runs (400 atoms): 4,721 to 5,081 s each on 4 vCPUs (AMD EPYC, Intel Xeon).", "a learned potential's quench of 6 small cells in LAMMPS (80 atoms): 249 s on 4 vCPUs (Intel Xeon).", "r²SCAN-D3 relaxation, 6 runs (77 to 80 atoms): 118 to 371 s each on 16 vCPUs (AMD EPYC, Intel Xeon).", "r²SCAN-D3 single point, 6 runs (77 to 80 atoms): 10 to 36 s each on 16 vCPUs (AMD EPYC, Intel Xeon).", "HSE06 single point, 6 runs (77 to 80 atoms): 26 to 36 s each on 16 vCPUs (AMD EPYC)."]}